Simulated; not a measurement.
{"material": "P6/mmm VB₂(10-11) on Pnma MoO₃(100)", "family": "metals on semiconductors and insulators", "design": {"substrate": "MoO3", "film": "VB2", "fit": 1}, "method": "One abrupt interface between two stoichiometric slabs in vacuum, at 0 K, with the film strained to the substrate. Indices are on the axes of each space group's standard setting. Each crystal was relaxed beforehand in r²SCAN+rVV10 in VASP. The learned potential PET-MAD ranked its faces and endings, and with D3 chose the arrangement, and but for magnetic metals and some other magnets set the film's thinning and inner displacements and each slab's far face, which DFT holds as they are. r²SCAN+rVV10 in our DFT code (PAW, 480 eV, dipole correction) relaxed up to 6 Å on each side of the interface, and the same atoms of each slab alone, for up to three pairs of endings. The values are those of the pair with the highest work of separation less the cost of its two cuts, which is the potential's less what the bare slabs gain in DFT. Band edges are those of the unstrained bulk crystals in HSE06, plus any spin–orbit shift from r²SCAN in VASP, lined up by the atoms' potentials in each slab's middle, and followed to the interface along any field there.", "check_against_measurements": {"summary": "The barriers were compared with published measurements on 249 pairs, whatever face was measured and with a pair's two barriers related by its measured gap, and were 0.45 eV off for electrons and 0.53 for holes (root mean square), with the largest misses on wide gaps. Their differences between two substrates under one metal beat predicting none, though for electrons only narrowly without the gaps of over 5 eV, but those between two metals on one substrate didn't: they were 0.44 eV off against 0.38, though 70% of those measured at 0.2 eV or more had the right sign. The works were compared with those of 62 pairs, mostly from liquid drops on ceramics or glass and then raised by 28% (the median by which the solid metals' calculated surface energies exceed their liquids' measured surface tensions), and were 0.76 J/m² too high on average, most of all on nitrides, SiC and diamond, and their differences were worse than predicting none (1.04 against 0.54 J/m²). The dipole is unchecked. Where two metals' barriers were calculated to differ by 0.65 eV or more, the measured difference was typically a third of that, so a ranking of metals is the calculation's, and may not hold in real contacts. The 25 electron barriers that were calculated at 0.6 eV or less, with 1.5 eV or more for holes, were 0.5 eV too low on average. About a fifth of the library was added after this comparison: most of its magnets, ordered alloys and semimetals, every crystal of over 24 atoms, and those with Pr, Nd or a noble gas. Eleven electron barriers with those metals, seven of them Cr's, were then 0.77 eV off, or 0.43 without Cr on BN, which was 2.2 eV too low. Three more were stopped unfinished.", "properties": {"electron barrier": {"bar": "missed, with an error in a change of substrate of 0.63 eV, against a bar of 0.40 and 1.31 for predicting no change", "least_change_taken_as_resolved": "0.65 eV"}, "hole barrier": {"bar": "missed, with an error in a change of substrate of 0.80 eV, against a bar of 0.40 and 1.71 for predicting no change", "least_change_taken_as_resolved": "0.8 eV"}}, "failed": {"a barrier's change between two metals on one substrate": "an error of 0.44 eV, against a bar of 0.40 and 0.38 for predicting no change", "work of separation": "an error in a change of 1.04 J/m², against a bar of 0.45 and 0.54 for predicting no change"}}, "known_limit": "Against measurements of liquid metals on crystals with a gap, this method's works of separation did worse than predicting no change. They are those of ideal, clean faces, and can be many times the measured ones, above all on diamond, SiC and nitrides.", "warnings": ["Nothing tests how far the two crystals would react in time, or whether this interface could be grown. Other faces, endings or oxygen contents can give very different values."], "caution": "Some of these results are doubtful; see the notes after them.", "substrate": {"formula": "MoO3", "space_group": "Pnma", "lattice_lengths_A": [13.616, 3.687, 3.901], "face": "(100)", "cells_in_the_ending": 1, "outer_planes_before_relaxing": "O, MoO at 1.8 Å, O at 2.2 Å", "on_the_relaxed_bare_face": "each element's outermost atom lies at a depth of 0.0 Å for O and 1.7 Å for Mo", "hse06_gap_eV": 3.2, "r2scan_rvv10_gap_without_spin_orbit_coupling_eV": 2.25, "spin_orbit_coupling_included": true, "bare_ionisation_energy_eV": 9.53, "bare_electron_affinity_eV": 6.33}, "film": {"formula": "VB2", "space_group": "P6/mmm", "lattice_lengths_A": [2.986, 2.986, 3.008], "face": "(10-11)", "cells_in_the_ending": 1, "outer_planes_before_relaxing": "B, V at 0.3 Å, B at 0.7 Å, B at 2.0 Å", "on_the_relaxed_bare_face": "each element's outermost atom lies at a depth of 0.0 Å for B and 0.4 Å for V", "note": "The lattice lengths are the unstrained crystal's, and the bare levels the strained film's.", "bare_work_function_eV": 4.73}, "fit": "5 cells of VB₂(10-11) on 4 of MoO₃(100), with [10-1-2] along [001], in 57.5 Å² and 186 atoms; the film is strained by −1.2% and −1.6% in the plane and +0.7% along its normal", "values": {"electron_barrier_eV": 0.23, "hole_barrier_eV": 2.98, "work_of_separation_J_per_m2": 1.19, "shortest_distance_across_A": 1.42, "interface_dipole_eV": -1.82}, "standard_errors": {"electron_barrier_eV": 0.2, "hole_barrier_eV": 0.2, "interface_dipole_eV": 0.2}, "definitions": {"electron_barrier_eV": "The substrate's conduction edge less the Fermi level.", "hole_barrier_eV": "The Fermi level less the substrate's valence edge.", "work_of_separation_J_per_m2": "The energy to part the interface into two relaxed slabs, with the film still strained.", "shortest_distance_across_A": "The shortest distance between an atom of the substrate and one of the film.", "interface_dipole_eV": "How far joining raises the film's levels against the substrate's, from where a common vacuum level puts them.", "standard_errors": "Rough allowances for tied endings, a field in a slab, charge in r²SCAN's bands or a semimetal's gap on the k-mesh. They aren't statistical, and leave out the method's own error."}, "search": ["the learned potential PET-MAD, with D3's dispersion, relaxed 32 placings, and has a work of separation of 1.44 J/m² for this one", "MoO₃ ends, before relaxing and in one cell of its face, in O, MoO at 1.8 Å, O at 2.2 Å", "VB₂ ends, before relaxing and in one cell of its face, in B, V at 0.3 Å, B at 0.7 Å, B at 2.0 Å"], "other_endings": [], "bonding": "shortest distance across 1.42 Å (B–O, the film's atom first); contacts within 1.17 times their covalent radii and 0.7 Å of both atoms' shortest: B–O 1.7 per nm² at 1.42 Å, V–O 5.2 per nm² at 1.94–1.96 Å", "structure": {"cell_A": [[0.0, 7.803, 0.0], [-7.374, -3.901, 0.0], [0.0, 0.0, 46.08]], "symbols": "O Mo O O O O Mo O O Mo O O O O Mo O O Mo O O O O Mo O O Mo O O O O Mo O O Mo O O O O Mo O O Mo O O O O Mo O O Mo O O O O Mo O O Mo O O O O Mo O O Mo O O O O Mo O O Mo O O O O Mo O O Mo O O O O Mo O O Mo O O O O Mo O B V B B V B B V B B V B B V B B V B B V B B V B B V B B V B B V B B V B B V B B V B B V B B V B B V B B V B B V B B V B B V B B V B B V B B V B B V B B V B B V B B V B B V B B V B", "substrate_atoms": 96, "positions_from_the_learned_potential_A": [[-2.77, 0.11, 7.13], [-2.77, 0.28, 8.79], [-2.77, 2.02, 9.0], [-0.93, -0.02, 9.33], [-2.77, 3.9, 11.16], [-0.93, 1.88, 11.46], [-0.92, 3.61, 11.69], [-0.92, 3.77, 13.36], [-2.77, 1.82, 13.95], [-2.77, 1.65, 15.62], [-2.77, 3.82, 15.84], [-0.92, 1.95, 16.15], [-2.77, 1.95, 17.97], [-0.92, 0.08, 18.28], [-0.92, 2.25, 18.5], [-0.92, 2.08, 20.17], [-2.77, 0.13, 20.76], [-2.77, 0.28, 22.41], [-2.75, 2.02, 22.66], [-0.92, 0.03, 23.18], [-2.7, 3.91, 24.65], [-0.92, 1.83, 25.33], [-0.92, 3.59, 25.21], [-0.92, 3.95, 26.9], [-2.77, 4.01, 7.13], [-2.77, 4.18, 8.79], [-2.77, 5.92, 9.0], [-0.93, 3.89, 9.33], [-2.77, 0.0, 11.16], [-0.93, 5.78, 11.46], [-0.92, -0.29, 11.69], [-0.92, -0.13, 13.36], [-2.77, 5.72, 13.95], [-2.77, 5.55, 15.62], [-2.77, -0.08, 15.84], [-0.92, 5.85, 16.15], [-2.77, 5.85, 17.97], [-0.92, 3.98, 18.28], [-0.92, 6.15, 18.5], [-0.92, 5.99, 20.17], [-2.77, 4.04, 20.76], [-2.76, 4.21, 22.41], [-2.75, 5.96, 22.66], [-0.92, 3.9, 22.94], [-2.8, -0.01, 25.2], [-0.92, 5.79, 25.06], [-0.92, -0.3, 25.2], [-0.92, 7.26, 27.39], [-6.45, 4.01, 7.13], [-6.45, 4.18, 8.79], [-6.46, -1.89, 9.0], [-4.61, 3.89, 9.33], [-6.46, 0.0, 11.16], [-4.61, -2.02, 11.46], [-4.61, -0.29, 11.69], [-4.61, -0.13, 13.36], [-6.45, -2.08, 13.95], [-6.45, -2.25, 15.62], [-6.45, -0.08, 15.84], [-4.61, -1.95, 16.15], [-6.45, -1.95, 17.97], [-4.61, 3.98, 18.28], [-4.61, -1.65, 18.5], [-4.61, -1.82, 20.17], [-6.45, 4.04, 20.76], [-6.44, 4.18, 22.41], [-6.46, -1.88, 22.66], [-4.64, 3.93, 23.04], [-6.52, 0.01, 24.65], [-4.62, -1.96, 25.14], [-4.66, -0.2, 25.25], [-5.08, 0.02, 26.93], [-6.45, 0.11, 7.13], [-6.45, 0.28, 8.79], [-6.46, 2.02, 9.0], [-4.61, -0.02, 9.33], [-6.46, 3.9, 11.16], [-4.61, 1.88, 11.46], [-4.61, 3.61, 11.69], [-4.61, 3.77, 13.36], [-6.45, 1.82, 13.95], [-6.45, 1.65, 15.62], [-6.45, 3.82, 15.84], [-4.61, 1.95, 16.15], [-6.45, 1.95, 17.97], [-4.61, 0.08, 18.28], [-4.61, 2.25, 18.5], [-4.61, 2.08, 20.17], [-6.45, 0.13, 20.76], [-6.45, 0.3, 22.41], [-6.46, 2.06, 22.66], [-4.58, 0.03, 23.04], [-6.41, 3.89, 25.2], [-4.59, 1.94, 25.14], [-4.56, 3.7, 25.25], [-4.13, 3.92, 26.93], [-3.86, 5.18, 38.95], [-3.86, -0.32, 38.51], [-5.34, -2.0, 38.51], [-5.34, -0.97, 37.0], [-3.86, 5.17, 36.63], [-3.86, -0.4, 36.34], [-5.34, 4.6, 35.02], [-5.34, -0.98, 34.7], [-3.86, 5.14, 34.37], [-3.86, -1.55, 33.05], [-5.34, 4.58, 32.74], [-5.34, -1.0, 32.41], [-3.86, 4.0, 31.1], [-3.86, -1.57, 30.81], [-5.32, 4.56, 30.44], [-5.34, -2.18, 28.99], [-3.89, 3.93, 28.84], [-3.84, -1.57, 28.57], [-6.81, -2.63, 38.95], [-6.81, -0.32, 38.51], [-0.91, 1.91, 38.51], [-0.91, 2.94, 37.0], [-6.81, -2.63, 36.63], [-6.81, -0.4, 36.34], [-0.91, 0.7, 35.02], [-0.91, 2.92, 34.7], [-6.81, -2.66, 34.37], [-6.81, -1.55, 33.05], [-0.91, 0.67, 32.74], [-0.91, 2.9, 32.41], [-6.81, 4.0, 31.1], [-6.81, -1.57, 30.8], [-0.91, 0.66, 30.45], [-0.91, 1.75, 29.03], [-6.83, 3.96, 28.93], [-6.81, -1.61, 28.54], [-5.34, 1.28, 38.95], [-5.34, 3.58, 38.51], [-6.81, 1.91, 38.51], [-6.81, 2.94, 37.0], [-5.34, 1.27, 36.63], [-5.34, 3.5, 36.34], [-6.81, 0.7, 35.02], [-6.81, 2.92, 34.7], [-5.34, 1.24, 34.37], [-5.34, 2.35, 33.05], [-6.81, 0.68, 32.74], [-6.81, 2.9, 32.41], [-5.35, 0.1, 31.1], [-5.34, 2.33, 30.81], [-6.82, 0.65, 30.41], [-6.82, 1.72, 29.01], [-5.31, 0.03, 28.84], [-5.36, 2.33, 28.57], [-2.39, 1.28, 38.95], [-2.39, 3.58, 38.51], [-3.86, 1.91, 38.51], [-3.86, 2.94, 37.0], [-2.39, 1.27, 36.63], [-2.39, 3.5, 36.34], [-3.86, 0.7, 35.02], [-3.86, 2.92, 34.7], [-2.39, 1.24, 34.37], [-2.39, 2.35, 33.05], [-3.87, 0.68, 32.74], [-3.86, 2.9, 32.41], [-2.39, 0.1, 31.1], [-2.39, 2.33, 30.8], [-3.88, 0.66, 30.44], [-3.87, 1.72, 28.99], [-2.37, 0.06, 28.93], [-2.39, 2.29, 28.54], [-0.91, 5.18, 38.95], [-0.91, -0.32, 38.51], [-2.39, 5.81, 38.51], [-2.39, -0.97, 37.0], [-0.91, 5.17, 36.63], [-0.91, -0.4, 36.34], [-2.39, 4.6, 35.02], [-2.39, -0.98, 34.7], [-0.91, 5.14, 34.37], [-0.91, 6.25, 33.05], [-2.39, 4.58, 32.74], [-2.39, -1.0, 32.41], [-0.91, 4.0, 31.1], [-0.91, 6.23, 30.79], [-2.38, 4.55, 30.41], [-2.38, 5.62, 29.01], [-0.91, 3.93, 28.83], [-0.91, 6.21, 28.36]], "relaxed_positions_A": [[-2.77, 0.11, 7.13], [-2.77, 0.28, 8.79], [-2.77, 2.02, 9.0], [-0.93, -0.02, 9.33], [-2.77, 3.9, 11.16], [-0.93, 1.88, 11.46], [-0.92, 3.61, 11.69], [-0.92, 3.77, 13.36], [-2.77, 1.82, 13.95], [-2.77, 1.65, 15.62], [-2.77, 3.82, 15.84], [-0.92, 1.95, 16.15], [-2.77, 1.95, 17.97], [-0.92, 0.08, 18.28], [-0.92, 2.25, 18.5], [-0.92, 2.08, 20.17], [-2.77, 0.13, 20.76], [-2.77, 0.23, 22.42], [-2.74, 2.01, 22.65], [-0.92, 0.03, 23.19], [-2.69, 3.91, 24.66], [-0.92, 1.83, 25.3], [-0.92, 3.59, 25.21], [-0.92, 3.91, 26.91], [-2.77, 4.01, 7.13], [-2.77, 4.18, 8.79], [-2.77, 5.92, 9.0], [-0.93, 3.89, 9.33], [-2.77, 0.0, 11.16], [-0.93, 5.78, 11.46], [-0.92, -0.29, 11.69], [-0.92, -0.13, 13.36], [-2.77, 5.72, 13.95], [-2.77, 5.55, 15.62], [-2.77, -0.08, 15.84], [-0.92, 5.85, 16.15], [-2.77, 5.85, 17.97], [-0.92, 3.98, 18.28], [-0.92, 6.15, 18.5], [-0.92, 5.99, 20.17], [-2.77, 4.04, 20.76], [-2.77, 4.16, 22.42], [-2.75, 5.95, 22.65], [-0.92, 3.94, 22.96], [-2.82, 0.01, 25.22], [-0.92, 5.81, 25.12], [-0.92, -0.29, 25.23], [-0.92, 7.28, 27.42], [-6.45, 4.01, 7.13], [-6.45, 4.18, 8.79], [-6.46, -1.89, 9.0], [-4.61, 3.89, 9.33], [-6.46, 0.0, 11.16], [-4.61, -2.02, 11.46], [-4.61, -0.29, 11.69], [-4.61, -0.13, 13.36], [-6.45, -2.08, 13.95], [-6.45, -2.25, 15.62], [-6.45, -0.08, 15.84], [-4.61, -1.95, 16.15], [-6.45, -1.95, 17.97], [-4.61, 3.98, 18.28], [-4.61, -1.65, 18.5], [-4.61, -1.82, 20.17], [-6.45, 4.04, 20.76], [-6.45, 4.13, 22.42], [-6.46, -1.89, 22.65], [-4.64, 3.95, 23.06], [-6.52, 0.02, 24.66], [-4.61, -1.98, 25.14], [-4.66, -0.24, 25.26], [-5.1, -0.02, 26.94], [-6.45, 0.11, 7.13], [-6.45, 0.28, 8.79], [-6.46, 2.02, 9.0], [-4.61, -0.02, 9.33], [-6.46, 3.9, 11.16], [-4.61, 1.88, 11.46], [-4.61, 3.61, 11.69], [-4.61, 3.77, 13.36], [-6.45, 1.82, 13.95], [-6.45, 1.65, 15.62], [-6.45, 3.82, 15.84], [-4.61, 1.95, 16.15], [-6.45, 1.95, 17.97], [-4.61, 0.08, 18.28], [-4.61, 2.25, 18.5], [-4.61, 2.08, 20.17], [-6.45, 0.13, 20.76], [-6.45, 0.26, 22.42], [-6.45, 2.05, 22.65], [-4.58, 0.05, 23.05], [-6.39, 3.91, 25.23], [-4.6, 1.92, 25.15], [-4.56, 3.67, 25.26], [-4.11, 3.89, 26.94], [-3.87, 5.19, 39.02], [-3.87, -0.31, 38.57], [-5.34, -1.99, 38.58], [-5.34, -0.95, 37.07], [-3.87, 5.18, 36.7], [-3.87, -0.39, 36.4], [-5.34, 4.61, 35.09], [-5.34, -0.97, 34.77], [-3.87, 5.16, 34.44], [-3.87, -1.54, 33.12], [-5.34, 4.59, 32.81], [-5.34, -0.99, 32.46], [-3.86, 4.02, 31.15], [-3.85, -1.56, 30.85], [-5.32, 4.58, 30.47], [-5.34, -2.18, 29.0], [-3.89, 3.94, 28.87], [-3.85, -1.56, 28.62], [-6.81, -2.61, 39.02], [-6.82, -0.31, 38.57], [-0.92, 1.92, 38.58], [-0.92, 2.95, 37.07], [-6.81, -2.62, 36.7], [-6.82, -0.39, 36.4], [-0.92, 0.71, 35.09], [-0.92, 2.93, 34.77], [-6.82, -2.65, 34.44], [-6.82, -1.54, 33.12], [-0.92, 0.69, 32.8], [-0.92, 2.91, 32.46], [-6.81, 4.02, 31.15], [-6.81, -1.55, 30.85], [-0.92, 0.68, 30.48], [-0.92, 1.76, 29.06], [-6.84, 3.97, 28.97], [-6.81, -1.6, 28.58], [-5.34, 1.29, 39.02], [-5.34, 3.59, 38.57], [-6.82, 1.92, 38.58], [-6.82, 2.95, 37.07], [-5.34, 1.28, 36.7], [-5.34, 3.51, 36.4], [-6.82, 0.71, 35.09], [-6.82, 2.93, 34.77], [-5.34, 1.25, 34.44], [-5.34, 2.36, 33.12], [-6.82, 0.68, 32.81], [-6.82, 2.91, 32.46], [-5.35, 0.12, 31.15], [-5.35, 2.35, 30.85], [-6.83, 0.67, 30.44], [-6.82, 1.73, 29.04], [-5.32, 0.04, 28.88], [-5.36, 2.34, 28.62], [-2.39, 1.29, 39.02], [-2.39, 3.59, 38.57], [-3.87, 1.92, 38.58], [-3.87, 2.95, 37.07], [-2.39, 1.28, 36.7], [-2.39, 3.51, 36.4], [-3.87, 0.71, 35.09], [-3.87, 2.93, 34.77], [-2.39, 1.25, 34.44], [-2.39, 2.36, 33.12], [-3.87, 0.69, 32.81], [-3.87, 2.92, 32.47], [-2.4, 0.12, 31.14], [-2.39, 2.35, 30.85], [-3.88, 0.68, 30.47], [-3.87, 1.72, 29.0], [-2.36, 0.07, 28.97], [-2.39, 2.3, 28.59], [-0.92, 5.19, 39.02], [-0.92, -0.31, 38.57], [-2.39, 5.82, 38.58], [-2.39, -0.95, 37.07], [-0.92, 5.18, 36.7], [-0.92, -0.39, 36.4], [-2.39, 4.61, 35.09], [-2.39, -0.97, 34.77], [-0.92, 5.16, 34.44], [-0.92, 6.26, 33.12], [-2.39, 4.58, 32.81], [-2.39, -0.99, 32.46], [-0.92, 4.01, 31.15], [-0.92, 6.23, 30.83], [-2.38, 4.57, 30.44], [-2.38, 5.63, 29.04], [-0.91, 3.96, 28.86], [-0.92, 6.22, 28.37]], "largest_force_eV_per_A": 0.069}, "notes_on_the_results": {"warnings": ["The Fermi level has reached r²SCAN's own conduction band, whose carriers hold it back, so the barriers are less sure. The edges are read just behind the relaxed atoms.", "The crystals have begun to react or mix, and the values include that. These atoms have lost at least half of their shortest bonds to their own crystal, and are bonded to the other: 1 O of MoO₃ (from Mo to B)."]}, "run_times": ["structure search with the learned potential PET-MAD and D3 (186 atoms): 498 s on 16 vCPUs (AMD EPYC).", "r²SCAN+rVV10 potentials and edges of a bulk crystal in our DFT code (16 atoms): 6 s on 16 vCPUs (AMD EPYC).", "HSE06 band edges of a bulk crystal in our DFT code (16 atoms): 13 s on 16 vCPUs (Intel Xeon).", "r²SCAN+rVV10 relaxation of a slab in our DFT code, 3 runs (90 to 186 atoms): 86 to 259 s each on 16 vCPUs (AMD EPYC, Intel Xeon).", "r²SCAN+rVV10 single point of a slab in our DFT code, 3 runs (90 to 186 atoms): 57 to 375 s each on 16 vCPUs (AMD EPYC)."]}